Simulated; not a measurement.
{"formula": "Sr2MnPt7P3", "space_group": "I-4m2", "property": "plasma frequency and Fermi velocity", "method": {"name": "r²SCAN", "program": "The DFT code and BoltzTraP2 26.3.1", "known_error": "In our tests on 28 metals, its plasma frequencies missed the measured ones by 13% in the median and were mostly too high, most of all in the magnets Fe and FeSn, at 1.7 and 2.6 times the measured."}, "notes": ["BoltzTraP2 interpolated the bands from 641 irreducible k-points. The sums over the Fermi surface are at 300 K, without spin–orbit coupling. The plasma frequency is Drude's, unscreened. All electrons are taken to have one mean free path λ, which isn't calculated. Correlations that make electrons heavier are left out.", "These are the figures of the magnetic order that is given, and can change much with that order.", "The remaining notes are on the crystal's structure and ground state.", "r²SCAN can give a metal moments that are too large, or that the real one lacks, and can choose the wrong order."], "caution": "The crystal's structure or ground state is in some doubt; see the notes after the results.", "structure": {"cell": {"a": 4.1, "c": 26.996}, "sites": [["Sr", "4e", 0, 0, 0.1648], ["Mn", "2a", 0, 0, 0], ["Pt", "2b", 0, 0, 0.5], ["Pt", "4e", 0, 0, 0.2934], ["Pt", "4f", 0, 0.5, 0.0707], ["Pt", "4f", 0, 0.5, 0.5718], ["P", "2c", 0, 0.5, 0.25], ["P", "4e", 0, 0, 0.3804]], "relaxed_in": "r²SCAN", "starting_structure": "a guess, made by putting other elements into another crystal's structure, and relaxing or resizing it with learned potentials"}, "values": {"plasma_frequency_eV": 2.59, "rms_fermi_velocity_1e5_m_per_s": 3.67, "resistivity_times_mean_free_path_1e-16_ohm_m2": 30.7, "lowest_plasma_frequency_eV": 1.12, "highest_plasma_frequency_eV": 3.07, "resistivity_times_mean_free_path_along_best_axis_1e-16_ohm_m2": 22.0, "resistivity_times_mean_free_path_along_worst_axis_1e-16_ohm_m2": 149, "spin_polarisation_of_current_percent": 31}, "ground_state": {"method": "r²SCAN", "program": "dft", "energy_above_hull_meV_per_atom": 0, "magnetic_order": "ferromagnetic", "kind_of_order_is_decided_in_this_method": false}, "notes_on_the_results": {"notes": ["The plasma frequency is 3.07 eV in the ab plane and 1.12 along c, with a root mean square of 2.59.", "The resistivity times λ is 22.0 × 10⁻¹⁶ Ω m² in the ab plane and 149 along c, with a harmonic mean of 30.7.", "The mean plasma frequency is 2.09 eV for the majority spin and 1.52 eV for the minority spin, which add in squares. In these sums the two spins have 0.18 and 0.15 states per eV and atom, with root-mean-square velocities of 4.01 and 3.22 × 10⁵ m/s. With one relaxation time, the current's spin polarisation is 31%, in favour of the majority spin.", "The remaining notes are on the crystal's structure and ground state.", "The magnetic order is undecided, since the lowest states are too close to rank with confidence."]}, "run_times": {"this_property": ["r²SCAN single point with band energies, 8 runs (13 atoms, 400 k-points, spin-polarised): from 32 s (bands at 45 k-points) to 1.7 min (bands at 320 k-points) on 16 vCPUs (AMD EPYC), summing to 8.3 min.", "BoltzTraP2, band interpolation and Boltzmann transport, 4 runs (13 atoms, 15 bands): from 5 s (45 irreducible k-points) to 9 s (641 irreducible k-points) on 4 vCPUs (AMD EPYC), summing to 26 s.", "Together these used 2.3 vCPU-hours."]}}